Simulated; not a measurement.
{"formula": "Rb2CoAgH6", "space_group": "P-3m1", "property": "effective masses", "method": {"name": "r²SCAN without spin–orbit coupling or phonons, as the bare bands' conductivity masses, averaged over each edge's carriers at 300 K", "program": "The DFT code and BoltzTraP2 26.3.1"}, "notes": ["A carrier's mass is the harmonic mean over directions.", "The distance to the next band is the least at one k-point, among the states within 0.1 eV of the edge.", "Spin–orbit coupling splits a degenerate valence top, and can make the holes' density-of-states mass lighter.", "Values are capped at 50 mₑ. A heavier mass is only rough, and the interpolation's noise can make it far too light.", "The remaining notes are on the crystal's structure and ground state.", "The gap in r²SCAN is typically 20 to 30% too narrow, by our tests."], "caution": "Some of these results are doubtful; see the notes after them.", "structure": {"cell": {"a": 5.869, "c": 5.076}, "sites": [["Rb", "2d", "1/3", "2/3", 0.2366], ["Co", "1a", 0, 0, 0], ["Ag", "1b", 0, 0, 0.5], ["H", "6i", 0.1277, 0.8723, 0.8298]], "relaxed_in": "r²SCAN", "starting_structure": "a guess, made by putting other elements into another crystal's structure, and relaxing or resizing it with learned potentials"}, "values": {"electron_mass_mₑ": 1.0, "electron_masses_by_direction_mₑ": {"in the ab plane": 1.5, "along c": 0.6}, "electron_density_of_states_mass_mₑ": 2.3, "effective_density_of_conduction_states_at_300_K_per_cm3": 8.5e+19, "conduction_bottom_at": "L", "distance_to_the_next_conduction_band_eV": 0.37, "hole_mass_mₑ": 15, "hole_masses_by_direction_mₑ": {"in the ab plane": "over 50", "along c": 5.0}, "hole_density_of_states_mass_mₑ": 35, "effective_density_of_valence_states_at_300_K_per_cm3": 5.1e+21, "valence_top_at": "Γ", "distance_to_the_next_valence_band_eV": 0.0}, "ground_state": {"method": "r²SCAN", "program": "dft", "energy_above_hull_meV_per_atom": 0, "magnetic_order": "none"}, "notes_on_the_results": {"notes": ["Holes, whose edge lies at Γ: 260 mₑ in the ab plane and 5.05 along c, with a harmonic mean of 14.6. Their density-of-states mass, with all bands and valleys, is 34.6 mₑ. Two bands meet at the edge, to within 5 meV.", "HSE06 puts the valence top at L, so the holes' masses may differ from these."], "on_the_method": {"known_error": "We have no test on bands as narrow as its holes', whose masses depend strongly on the functional, and whose real carriers often hop as small polarons."}}, "run_times": {"this_property": ["r²SCAN single point with band energies (10 atoms, 80 k-points, bands at 51 k-points): 5 s on 4 vCPUs (AMD EPYC).", "r²SCAN single point with band energies, 4 runs (10 atoms, 80 k-points): from 6 s (bands at 249 k-points) to 7 s (bands at 320 k-points) on 16 vCPUs (AMD EPYC), summing to 25 s.", "BoltzTraP2, band interpolation and Boltzmann transport (10 atoms, 6 bands, 474 irreducible k-points): 8 s on 4 vCPUs (Intel Xeon).", "Together these used 7.5 vCPU-minutes."]}}